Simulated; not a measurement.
{"material": "Pmc2₁ AlGaN₂(100) [wurtzite (11-20)] on I-42d CuBSe₂(101)", "family": "junctions of semiconductors and insulators", "design": {"substrate": "CuBSe2", "film": "AlGaN2", "fit": 1}, "method": "One abrupt interface between two stoichiometric slabs in vacuum, at 0 K, with the film strained to the substrate. Indices are on the axes of each space group's standard setting. Each crystal was relaxed beforehand in r²SCAN+rVV10 in VASP. The learned potential PET-MAD ranked its faces and endings, and with D3 chose the arrangement, and but for magnetic metals and some other magnets set the film's thinning and inner displacements and each slab's far face, which DFT holds as they are. r²SCAN+rVV10 in our DFT code (PAW, 480 eV, dipole correction) relaxed up to 6 Å on each side of the interface, and the same atoms of each slab alone, for up to three pairs of endings. The values are those of the pair with the highest work of separation less the cost of its two cuts, which is the potential's less what the bare slabs gain in DFT. Band edges are those of the unstrained bulk crystals in HSE06, plus any spin–orbit shift from r²SCAN in VASP, lined up by the atoms' potentials in each slab's middle, and followed to the interface along any field there.", "check_against_measurements": {"summary": "The valence offsets were compared with published measurements on 103 pairs, whatever face was measured, and the conduction offsets on 40, many of them derived from measured gaps. They were 0.91 and 0.93 eV off (root mean square). Half of the valence offsets were within 0.38 eV, but 19 missed by over 1 eV, and the worst by 3.9 eV. Sorted afterwards, those with a face that is said to be made neutral by a partly filled plane, or with a warning of a field, did no better than predicting no change, and those with a gap of over 6 eV were about 1.2 eV off. The work and the dipole are unchecked. About a fifth of the library was added after this comparison: most of its magnets, ordered alloys and semimetals, every crystal of over 24 atoms, and those with Pr, Nd or a noble gas.", "properties": {"valence offset": {"bar": "missed, with a mean error in a change of 0.92 eV, against a bar of 0.35 and 1.76 for predicting no change", "least_change_taken_as_resolved": "0.95 eV"}, "conduction offset": {"bar": "missed, with a mean error in a change of 0.70 eV, against a bar of 0.35 and 1.42 for predicting no change", "least_change_taken_as_resolved": "0.95 eV"}}}, "known_limit": "Our DFT code often warns that a k-mesh, which is shifted off Γ, lacks the crystal's symmetry. For 107 bulk crystals with that warning, the HSE06 gaps were within 0.1 eV of VASP's. Its effect on the slabs is untested.", "warnings": ["Under this face, AlGaN₂'s ordered cell has planes with unlike shares of Ga and Al, where a random alloy's are alike. So its bare levels and the values belong to this ordering and ending, and needn't be the alloy's.", "AlGaN₂ is a small ordered cell, which stands for a crystal whose mixed atoms are usually disordered. Its gap and band edges may differ from a random one's by a few tenths of an eV.", "Nothing tests how far the two crystals would react in time, or whether this interface could be grown. Other faces, endings or oxygen contents can give very different values."], "substrate": {"formula": "CuBSe2", "space_group": "I-42d", "lattice_lengths_A": [5.273, 5.273, 9.643], "face": "(101)", "cells_in_the_ending": 1, "outer_planes_before_relaxing": "Cu, Se at 0.6 Å, Cu at 1.2 Å, Se at 1.9 Å", "on_the_relaxed_bare_face": "each element's outermost atom lies at a depth of 0.0 Å for Se, 0.3 Å for Cu and 1.9 Å for B", "hse06_gap_eV": 2.34, "r2scan_rvv10_gap_without_spin_orbit_coupling_eV": 1.66, "spin_orbit_coupling_included": true, "bare_ionisation_energy_eV": 5.24, "bare_electron_affinity_eV": 2.9}, "film": {"formula": "AlGaN2", "space_group": "Pmc2_1", "lattice_lengths_A": [3.141, 5.435, 5.088], "face": "(100)", "cells_in_the_ending": 1, "outer_planes_before_relaxing": "Al₂N₂, Ga₂N₂ at 1.6 Å", "on_the_relaxed_bare_face": "each element's outermost atom lies at a depth of 0.0 Å for N, 0.2 Å for Al and 1.5 Å for Ga", "note": "The lattice lengths are the unstrained crystal's, and the bare levels the strained film's.", "hse06_gap_eV": 4.39, "r2scan_rvv10_gap_without_spin_orbit_coupling_eV": 3.55, "spin_orbit_coupling_included": true, "bare_ionisation_energy_eV": 6.78, "bare_electron_affinity_eV": 2.39}, "fit": "2 cells of AlGaN₂(100) on 2 of CuBSe₂(101), with [001] along [010], in 58.0 Å² and 160 atoms; the film is strained by +3.6% and +1.1% in the plane and −1.1% along its normal", "values": {"valence_offset_eV": -2.08, "conduction_offset_eV": -0.04, "work_of_separation_J_per_m2": 1.26, "shortest_distance_across_A": 1.94, "interface_dipole_eV": -0.54, "alignment": "between types I and II, as the two conduction edges are nearly level"}, "standard_errors": {}, "definitions": {"valence_offset_eV": "The film's valence edge less the substrate's.", "conduction_offset_eV": "The film's conduction edge less the substrate's.", "work_of_separation_J_per_m2": "The energy to part the interface into two relaxed slabs, with the film still strained.", "shortest_distance_across_A": "The shortest distance between an atom of the substrate and one of the film.", "interface_dipole_eV": "How far joining raises the film's levels against the substrate's, from where a common vacuum level puts them."}, "search": ["the learned potential PET-MAD, with D3's dispersion, relaxed 64 placings of 4 pairs of endings, and has a work of separation of 1.34 J/m² for this one", "CuBSe₂ ends, before relaxing and in one cell of its face, in Cu, Se at 0.6 Å, Cu at 1.2 Å, Se at 1.9 Å", "AlGaN₂ ends, before relaxing and in one cell of its face, in Al₂N₂, Ga₂N₂ at 1.6 Å", "AlGaN₂'s indices are on its ordered cell's axes, and its (100) is the (11-20) face of its parent wurtzite"], "other_endings": ["in the same DFT with AlGaN₂ ending in Ga₂N₂, Al₂N₂ at 1.6 Å, which ranks 0.08 J/m² behind: valence offset −2.12 eV, conduction offset −0.07 eV, dipole −0.27 eV and work of separation 1.17 J/m², with a bare ionisation energy of 7.08 eV for AlGaN₂ and N–Cu nearest across (its joined cell's furthest atom, of Cu, moved 1.16 Å)", "in the same DFT with CuBSe₂ ending in Se, B at 0.4 Å, Se at 0.9 Å, B at 1.5 Å, which ranks 0.39 J/m² behind: valence offset −1.37 eV, conduction offset +0.68 eV, dipole −0.33 eV and work of separation 0.86 J/m², with a bare ionisation energy of 5.74 eV for CuBSe₂ and N–B nearest across (its joined cell's furthest atom, of B, moved 1.07 Å)"], "bonding": "shortest distance across 1.94 Å (N–Cu, the film's atom first); contacts within 1.17 times their covalent radii and 0.7 Å of both atoms' shortest: N–Cu 6.9 per nm² at 1.94–2.18 Å, Al–Cu 3.5 per nm² at 2.36–2.52 Å, Al–Se 3.5 per nm² at 2.50–2.55 Å", "structure": {"cell_A": [[5.273, 0.0, 0.0], [0.0, 10.991, 0.0], [0.0, 0.0, 50.4]], "symbols": "Se B Se B Se Cu Se Cu Se B Se B Se Cu Se Cu Se B Se B Se Cu Se Cu Se B Se B Se Cu Se Cu Se B Se B Se Cu Se Cu Se B Se B Se Cu Se Cu Se B Se B Se Cu Se Cu Se B Se B Se Cu Se Cu Ga Ga N N Al Al N N Ga Ga N N Al Al N N Ga Ga N N Al Al N N Ga Ga N N Al Al N N Ga Ga N N Al Al N N Ga Ga N N Al Al N N Ga Ga N N Al Al N N Ga Ga N N Al Al N N Ga Ga N N Al Al N N Ga Ga N N Al Al N N Ga Ga N N Al Al N N Ga Ga N N Al Al N N", "substrate_atoms": 64, "positions_from_the_learned_potential_A": [[3.92, 0.52, 7.28], [2.93, 1.99, 8.16], [3.73, 3.81, 7.98], [5.27, 10.91, 8.7], [1.24, 1.63, 9.09], [5.22, 3.47, 9.83], [1.57, 5.07, 10.45], [2.64, 1.29, 10.98], [3.95, 3.1, 11.8], [2.63, 4.66, 12.18], [1.08, 0.86, 12.74], [5.27, 2.55, 13.32], [1.32, 4.12, 13.69], [2.64, 0.44, 14.48], [4.2, 2.13, 15.06], [2.64, 3.82, 15.64], [1.32, 0.13, 16.43], [5.27, 1.7, 16.79], [1.08, 3.39, 17.37], [5.27, 5.08, 17.95], [3.96, 1.16, 18.31], [2.64, 2.97, 19.11], [4.21, 4.67, 19.72], [5.23, 0.81, 20.27], [1.27, 2.62, 21.0], [5.26, 4.21, 21.49], [3.75, 0.32, 22.04], [2.52, 1.93, 22.5], [3.8, 3.66, 22.93], [4.46, 0.41, 24.37], [1.47, 1.41, 24.17], [0.14, 3.26, 24.49], [1.28, 6.02, 7.28], [0.29, 7.49, 8.16], [1.09, 9.31, 7.98], [2.63, 5.41, 8.7], [3.87, 7.13, 9.09], [2.58, 8.97, 9.83], [4.2, 10.56, 10.45], [0.0, 6.79, 10.98], [1.32, 8.59, 11.8], [5.27, 10.15, 12.18], [3.71, 6.36, 12.74], [2.64, 8.05, 13.32], [3.96, 9.62, 13.69], [5.27, 5.93, 14.48], [1.56, 7.62, 15.06], [5.27, 9.31, 15.64], [3.96, 5.62, 16.43], [2.64, 7.2, 16.79], [3.71, 8.89, 17.37], [2.64, 10.58, 17.95], [1.32, 6.65, 18.31], [5.27, 8.46, 19.11], [1.57, 10.16, 19.65], [2.5, 6.24, 20.35], [3.88, 8.07, 20.93], [2.63, 9.67, 21.36], [1.05, 5.89, 22.21], [5.19, 7.72, 22.46], [1.19, 9.28, 22.74], [2.7, 5.63, 24.13], [4.26, 7.45, 24.27], [2.16, 8.4, 24.73], [1.69, 8.03, 42.95], [4.33, 1.07, 42.95], [3.51, 8.22, 43.12], [0.87, 0.88, 43.12], [4.19, 9.16, 41.67], [1.56, 10.93, 41.67], [0.85, 9.17, 41.65], [3.49, 10.91, 41.65], [1.57, 8.21, 40.05], [4.2, 0.89, 40.05], [3.58, 8.25, 40.07], [0.94, 0.85, 40.07], [4.2, 9.14, 38.52], [1.57, 10.95, 38.52], [0.86, 9.18, 38.52], [3.5, 10.91, 38.52], [1.57, 8.22, 36.97], [4.2, 0.88, 36.97], [3.57, 8.24, 36.97], [0.94, 0.86, 36.97], [4.2, 9.14, 35.42], [1.56, 10.95, 35.42], [0.86, 9.17, 35.42], [3.5, 10.91, 35.42], [1.57, 8.22, 33.86], [4.2, 0.88, 33.86], [3.57, 8.24, 33.86], [0.94, 0.86, 33.86], [4.2, 9.14, 32.31], [1.56, 10.95, 32.31], [0.86, 9.17, 32.31], [3.5, 10.91, 32.31], [1.57, 8.22, 30.77], [4.21, 0.87, 30.76], [3.57, 8.24, 30.75], [0.94, 0.86, 30.74], [4.24, 9.14, 29.22], [1.6, 10.95, 29.21], [0.89, 9.19, 29.21], [3.53, 10.91, 29.18], [1.62, 8.25, 27.66], [4.27, 0.84, 27.61], [3.63, 8.25, 27.63], [1.0, 0.84, 27.6], [4.44, 9.15, 26.15], [1.82, 10.9, 26.15], [1.04, 9.22, 26.11], [3.68, 10.84, 26.06], [1.69, 2.53, 42.95], [4.33, 6.56, 42.95], [3.51, 2.72, 43.12], [0.87, 6.37, 43.12], [4.19, 3.66, 41.67], [1.56, 5.43, 41.67], [0.85, 3.68, 41.65], [3.49, 5.42, 41.65], [1.57, 2.71, 40.05], [4.2, 6.38, 40.05], [3.58, 2.76, 40.07], [0.94, 6.34, 40.07], [4.2, 3.64, 38.52], [1.57, 5.45, 38.52], [0.86, 3.68, 38.52], [3.5, 5.41, 38.52], [1.57, 2.72, 36.97], [4.2, 6.38, 36.97], [3.57, 2.74, 36.97], [0.94, 6.36, 36.97], [4.2, 3.64, 35.42], [1.56, 5.46, 35.42], [0.86, 3.68, 35.42], [3.5, 5.42, 35.42], [1.57, 2.72, 33.86], [4.2, 6.38, 33.86], [3.57, 2.74, 33.86], [0.94, 6.36, 33.86], [4.2, 3.64, 32.31], [1.56, 5.46, 32.31], [0.86, 3.68, 32.31], [3.5, 5.42, 32.31], [1.56, 2.72, 30.77], [4.19, 6.38, 30.76], [3.56, 2.73, 30.77], [0.92, 6.36, 30.77], [4.17, 3.63, 29.25], [1.53, 5.46, 29.24], [0.83, 3.68, 29.21], [3.47, 5.41, 29.19], [1.51, 2.7, 27.66], [4.13, 6.4, 27.63], [3.5, 2.67, 27.7], [0.85, 6.43, 27.7], [4.09, 3.8, 26.41], [1.45, 5.37, 26.36], [0.62, 3.78, 26.27], [3.23, 5.35, 26.17]], "relaxed_positions_A": [[3.92, 0.52, 7.28], [2.93, 1.99, 8.16], [3.73, 3.81, 7.98], [5.27, 10.91, 8.7], [1.24, 1.63, 9.09], [5.22, 3.47, 9.83], [1.57, 5.07, 10.45], [2.64, 1.29, 10.98], [3.95, 3.1, 11.8], [2.63, 4.66, 12.18], [1.08, 0.86, 12.74], [5.27, 2.55, 13.32], [1.32, 4.12, 13.69], [2.64, 0.44, 14.48], [4.2, 2.13, 15.06], [2.64, 3.82, 15.64], [1.32, 0.13, 16.43], [5.27, 1.7, 16.79], [1.08, 3.39, 17.37], [5.27, 5.08, 17.95], [3.96, 1.16, 18.31], [2.64, 2.97, 19.11], [4.21, 4.66, 19.72], [5.23, 0.79, 20.27], [1.27, 2.61, 21.0], [5.26, 4.19, 21.47], [3.75, 0.32, 22.04], [2.52, 1.92, 22.49], [3.8, 3.66, 22.92], [4.48, 0.44, 24.4], [1.47, 1.42, 24.18], [0.14, 3.26, 24.51], [1.28, 6.02, 7.28], [0.29, 7.49, 8.16], [1.09, 9.31, 7.98], [2.63, 5.41, 8.7], [3.87, 7.13, 9.09], [2.58, 8.97, 9.83], [4.2, 10.56, 10.45], [0.0, 6.79, 10.98], [1.32, 8.59, 11.8], [5.27, 10.15, 12.18], [3.71, 6.36, 12.74], [2.64, 8.05, 13.32], [3.96, 9.62, 13.69], [5.27, 5.93, 14.48], [1.56, 7.62, 15.06], [5.27, 9.31, 15.64], [3.96, 5.62, 16.43], [2.64, 7.2, 16.79], [3.71, 8.89, 17.37], [2.64, 10.58, 17.95], [1.32, 6.65, 18.31], [5.27, 8.46, 19.11], [1.57, 10.16, 19.65], [2.5, 6.24, 20.34], [3.89, 8.07, 20.95], [2.63, 9.66, 21.36], [1.05, 5.87, 22.19], [5.19, 7.7, 22.48], [1.19, 9.27, 22.75], [2.64, 5.64, 24.14], [4.29, 7.39, 24.3], [2.15, 8.35, 24.72], [1.7, 8.03, 42.97], [4.33, 1.07, 42.98], [3.52, 8.22, 43.14], [0.88, 0.88, 43.14], [4.2, 9.16, 41.69], [1.56, 10.93, 41.69], [0.86, 9.17, 41.67], [3.5, 10.91, 41.67], [1.57, 8.21, 40.07], [4.21, 0.89, 40.07], [3.58, 8.25, 40.1], [0.94, 0.85, 40.1], [4.21, 9.14, 38.54], [1.57, 10.95, 38.54], [0.87, 9.18, 38.54], [3.51, 10.91, 38.54], [1.57, 8.22, 36.99], [4.21, 0.88, 36.99], [3.58, 8.24, 36.99], [0.94, 0.86, 36.99], [4.2, 9.14, 35.44], [1.57, 10.95, 35.44], [0.86, 9.17, 35.44], [3.5, 10.91, 35.44], [1.57, 8.22, 33.89], [4.21, 0.88, 33.89], [3.58, 8.24, 33.89], [0.94, 0.86, 33.89], [4.2, 9.14, 32.33], [1.57, 10.95, 32.33], [0.86, 9.17, 32.33], [3.5, 10.91, 32.33], [1.58, 8.22, 30.78], [4.21, 0.87, 30.77], [3.58, 8.24, 30.77], [0.95, 0.86, 30.77], [4.24, 9.14, 29.23], [1.6, 10.95, 29.22], [0.89, 9.19, 29.24], [3.53, 10.91, 29.21], [1.62, 8.25, 27.66], [4.27, 0.84, 27.61], [3.62, 8.25, 27.66], [0.99, 0.84, 27.62], [4.43, 9.14, 26.15], [1.8, 10.9, 26.14], [1.03, 9.22, 26.13], [3.67, 10.83, 26.09], [1.7, 2.53, 42.97], [4.33, 6.56, 42.98], [3.52, 2.72, 43.14], [0.88, 6.37, 43.14], [4.2, 3.66, 41.69], [1.56, 5.43, 41.69], [0.86, 3.68, 41.67], [3.5, 5.42, 41.67], [1.57, 2.71, 40.07], [4.21, 6.38, 40.07], [3.58, 2.75, 40.1], [0.94, 6.34, 40.1], [4.21, 3.64, 38.54], [1.57, 5.45, 38.54], [0.87, 3.68, 38.54], [3.51, 5.41, 38.54], [1.57, 2.72, 36.99], [4.21, 6.38, 36.99], [3.58, 2.74, 36.99], [0.94, 6.36, 36.99], [4.2, 3.64, 35.44], [1.57, 5.46, 35.44], [0.86, 3.68, 35.44], [3.5, 5.42, 35.44], [1.57, 2.72, 33.89], [4.21, 6.38, 33.89], [3.58, 2.74, 33.89], [0.94, 6.36, 33.89], [4.2, 3.64, 32.33], [1.57, 5.46, 32.33], [0.86, 3.68, 32.33], [3.5, 5.42, 32.33], [1.56, 2.72, 30.78], [4.2, 6.38, 30.77], [3.56, 2.73, 30.8], [0.93, 6.36, 30.79], [4.17, 3.63, 29.25], [1.53, 5.46, 29.25], [0.83, 3.68, 29.24], [3.47, 5.41, 29.22], [1.51, 2.7, 27.66], [4.12, 6.4, 27.64], [3.49, 2.67, 27.72], [0.85, 6.43, 27.73], [4.06, 3.77, 26.37], [1.42, 5.41, 26.32], [0.6, 3.79, 26.32], [3.21, 5.35, 26.21]], "largest_force_eV_per_A": 0.035}, "run_times": ["structure search with the learned potential PET-MAD and D3 (160 atoms): 672 s on 16 vCPUs (AMD EPYC).", "r²SCAN+rVV10 potentials and edges of a bulk crystal in our DFT code, 2 runs (8 atoms): 5 to 9 s each on 16 vCPUs (AMD EPYC).", "HSE06 band edges of a bulk crystal in our DFT code, 2 runs (8 atoms): 7 to 15 s each on 16 vCPUs (AMD EPYC).", "r²SCAN+rVV10 relaxation of a slab in our DFT code, 7 runs (64 to 160 atoms): 57 to 1,061 s each on 16 vCPUs (AMD EPYC, Intel Xeon).", "r²SCAN+rVV10 single point of a slab in our DFT code, 7 runs (64 to 160 atoms): 34 to 232 s each on 16 vCPUs (AMD EPYC, Intel Xeon)."]}